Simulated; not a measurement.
{"formula": "LaRhF7", "space_group": "P2_1/c", "property": "Bader charges", "method": {"name": "r²SCAN, with Bader's analysis of the density", "program": "our DFT code", "known_error": "In our tests on over 100 crystals, our DFT code's and VASP's mean charges of an element differed by 0.01 e in the median, and by about 0.3 e at most, in perchlorates, where our DFT code's match a calculation with all the electrons."}, "notes": ["Sites are numbered by element in the order of the structure's list, and are given only where an element's atoms differ by 0.05 e or more.", "A Bader charge is not an oxidation state: in a salt it's usually smaller, and in an alloy it also counts how the atoms share the space.", "Our own script averages the atoms' charges, and gives any maximum of the density on a bond between two like atoms of a non-metal or metalloid to those atoms.", "The remaining notes are on the crystal's structure and ground state.", "r²SCAN can choose the wrong magnetic order, or give one to a crystal that really has none."], "caution": "The crystal's structure or ground state is in some doubt; see the notes after the results.", "values": {"mean_charges_e": {"La": 2.43, "Rh": 2.08, "F": -0.64}, "charges_of_unlike_sites_e": {"F1": -0.6, "F2": -0.77, "F3": -0.66, "F4": -0.6, "F5": -0.62, "F6": -0.65, "F7": -0.62}, "mean_basin_volumes_Å3": {"La": 17.8, "Rh": 10.5, "F": 15.1}}, "structure": {"cell": {"a": 9.253, "b": 5.559, "c": 12.476, "beta": 118.54}, "sites": [["La", "4e", 0.1912, 0.246, 0.2663], ["Rh", "4e", 0.2727, 0.7452, 0.0429], ["F", "4e", 0.0403, 0.7421, 0.9522], ["F", "4e", 0.04, 0.6075, 0.7313], ["F", "4e", 0.2585, 0.5587, 0.1696], ["F", "4e", 0.2689, 0.0299, 0.125], ["F", "4e", 0.2809, 0.0431, 0.4638], ["F", "4e", 0.29, 0.5647, 0.4185], ["F", "4e", 0.4944, 0.2335, 0.3647]], "relaxed_in": "r²SCAN", "starting_structure": "a guess, made by putting other elements into another crystal's structure, and relaxing or resizing it with learned potentials"}, "ground_state": {"method": "r²SCAN", "program": "our DFT code", "energy_above_hull_meV_per_atom": 0, "magnetic_order": "antiferromagnetic"}, "notes_on_the_results": {"notes": ["The basins leave out 5% of the cell, where the density is under 0.001 electrons per bohr³.", "The remaining notes are on the crystal's structure and ground state.", "Without a U, the gap in r²SCAN of a compound with moments on an open d shell can be several times too narrow.", "The ground state leaves out spin–orbit coupling, which is strong on Rh, and can change or remove the moments, and with them the order and any gap."]}, "run_times": {"this_property": ["Our DFT code, r²SCAN single point with Bader charges (36 atoms, 72 k-points, spin-polarised): 2.5 min on 16 vCPUs (AMD EPYC)."]}}